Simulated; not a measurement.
{"property": "how strain changes a point defect's energies", "host": "monoclinic ZrO2", "formula": "ZrO2", "defect": "Cl on a site of O paired with N on a site of O", "symbol": "Cl_O–N_O", "method": "Plane-wave PAW DFT, in a supercell of 144 sites with one k-point away from Γ, Gaussian smearing of 0.01 eV and no symmetry, at 0 K and without vibrations, dispersion or spin–orbit coupling. Each charge starts from its own lowest site, structure and spin, which a search of many sites, rebonded shapes and random moves had found in r²SCAN and HSE06, without strain and with an older build. HSE06 relaxed the atoms to 0.005 eV/Å without strain, and to 0.01 at each strain of the series. DD-r²SCAN and r²SCAN each moved the atoms again, without strain. Each method has its own lattice and elastic constants, and its cutoff's middle is 510 eV in HSE06, 570 eV in DD-r²SCAN and 570 eV in r²SCAN. DD-r²SCAN is a dielectric-dependent global hybrid on r²SCAN, whose 20.6% of exact exchange is the inverse of r²SCAN's optical permittivity. Each relaxed cell was searched for lower electronic states, with an open shell's net spin held. A strained one starts from the unstrained structure and magnetic order, so another form may come lower under strain. Dipoles come from the stress less the perfect supercell's, averaged over the defect's own symmetry. Charged formation energies have Kumagai and Oba's correction, with r²SCAN's static permittivity and its slope in the strain. Their dipoles take the band edge's own slope, in place of the program's estimated offset.", "known_error": "Against measurements, and as a share of their mean size, HSE06 missed the volumes of 12 dopants in Si, Ge, GaAs and diamond by 20% on average, the pressure shifts of 16 levels in Si, Ge, GaAs and InP by 19%, and the traceless dipoles of 6 defects in Si and diamond by 26%, with every clear sign right. Most of those levels' shifts are largely the band's own. No other host was checked, and so no oxide or nitride.", "definitions": "Strain and stress are positive in tension. The conventional cell's a lies along x and its b in the plane of x and y, and tensors are listed as xx, yy, zz, yz, xz and xy. The elastic dipole is minus the formation energy's slope in the strain, with the atoms' chemical potentials fixed. The relaxation volume is that energy's slope in the pressure, where 1 Å³ is 6.24 meV/GPa. It's the crystal's change of volume at a fixed number of sites. An atom's listed neighbours are only its nearest, and may leave out bonds that are over about a tenth longer. A charged defect's values depend on where its electrons go, and have the Fermi level tied to the valence band's top unless they name the conduction band. Where a strain splits either edge, dipoles and slopes take its mean, while the series takes the highest valence state and the lowest conduction one. Under biaxial strain the crystal is a film on the named plane with a free face, and under uniaxial stress a bar along the named direction with free sides, both by linear elasticity. The values hold only for the printed form and its copies under the host's symmetry. Any form on an unlike site or along an unlike bond wasn't strained, though it can lie close in energy and have slopes of the other sign.", "notes": ["By the search it can also take the charge +2, +3, +5 and +6, at which it wasn't strained.", "All the methods share a supercell and k-point that needn't have the host's symmetry. Where an unpaired electron has nearly equal orbitals to choose from, that can pick one or turn the dipole.", "In HSE06 the charge -1 has a carrier that is only weakly bound, and spreads over many atoms. Its dipole's shape and axis may follow the supercell and its k-point, so those, its slopes and its series away from pure pressure are unreliable in every method."], "host_crystal": {"space_group": "P2_1/c", "a_b_c_Å": {"HSE06": [5.15, 5.197, 5.323], "DD-r²SCAN": [5.135, 5.199, 5.305], "r²SCAN": [5.153, 5.225, 5.33]}, "β_in_HSE06_degrees": 99.6, "volume_per_atom_Å3": {"HSE06": 11.71, "DD-r²SCAN": 11.65, "r²SCAN": 11.8}, "bulk_modulus_GPa": {"HSE06": 203, "DD-r²SCAN": 185, "r²SCAN": 176}, "elastic_constants_in_HSE06_GPa": {"C11": 344, "C12": 177, "C13": 107, "C15": 45, "C22": 393, "C23": 170, "C25": -6, "C33": 293, "C35": 1, "C44": 87, "C46": -10, "C55": 92, "C66": 130}, "band_gap_eV": {"HSE06": 5.3, "DD-r²SCAN": 6.02, "r²SCAN": 4.15}, "gap_under_pressure_meV_per_GPa": {"HSE06": -3.6, "DD-r²SCAN": 1.9, "r²SCAN": 0.8}, "dipole_to_add_per_unit_charge_for_the_conduction_band_in_HSE06_eV": [0.1, 3.7, -3.5, 0.0, -2.1, 0.0]}, "states": [{"charge": 0, "net_spin_μB": 0, "structure_in_HSE06": {"point_group_within_0.1_Å": "1", "in_words": "One N has 4 Zr at 2.12 to 2.21 Å, and lies on a site of O, which in the perfect crystal has 4 neighbours at a mean 2.21 Å. One Cl has 2 Zr at 2.43 Å, 1 Zr at 2.61 Å and 5 O at 2.62 to 2.81 Å, and lies 0.70 Å from a site of O, which in the perfect crystal has 3 neighbours at a mean 2.08 Å. The host's other largest moves are Zr by 0.35 Å, O by 0.34 Å and Zr by 0.33 Å.", "nearest_atoms_Å": ["N -1.53 0.40 0.72", "Cl 1.53 -0.37 -0.70", "Zr -0.74 -1.19 -0.43", "Zr -0.87 1.87 2.11", "Zr -3.10 -0.64 1.75", "Zr -2.62 1.47 -0.87", "Zr 2.68 1.75 -1.00", "Zr 2.09 -0.74 1.82", "O 0.62 -2.79 -1.12", "O 3.57 0.49 0.76", "O 1.90 1.04 -2.98", "O 3.18 -2.26 0.56", "O 0.32 -1.77 1.41"]}, "Bader_charges_and_volumes_in_HSE06": "N -1.73 e and 13.7 Å³; Cl -0.69 e and 18.6 Å³; the perfect host's O -1.36 e and 12.7 Å³; the perfect host's Zr +2.73 e and 9.8 Å³", "elastic_dipole_eV": {"HSE06": [11.2, 18.2, 2.4, -3.2, 1.7, 7.8], "DD-r²SCAN": [10.8, 18.0, 1.3, -3.1, 2.0, 7.9], "r²SCAN": [10.5, 17.1, 1.5, -2.9, 2.0, 7.5]}, "relaxation_volume_Å3": {"HSE06": 6.1, "DD-r²SCAN": 4.3, "r²SCAN": 4.6}, "slopes_of_the_formation_energy": {"meV_per_%_of_biaxial_strain": {"(0 0 1)": {"HSE06": -265, "DD-r²SCAN": -267, "r²SCAN": -254}}, "meV_per_%_of_strain_under_uniaxial_stress": {"[1 0 0]": {"HSE06": -27, "DD-r²SCAN": -16, "r²SCAN": -20}}}}, {"charge": -1, "net_spin_μB": 1, "structure_in_HSE06": {"point_group_within_0.04_Å": "1", "in_words": "One Cl has 2 Zr at 2.42 to 2.43 Å, 4 O at 2.61 to 2.86 Å, 1 Zr at 2.63 Å and 1 N at 2.69 Å, and lies 0.72 Å from a site of O, which in the perfect crystal has 3 neighbours at a mean 2.08 Å. One N has 4 Zr at 2.12 to 2.23 Å, and lies on a site of O, which in the perfect crystal has 4 neighbours at a mean 2.21 Å. The host's other largest moves are Zr by 0.40 Å, O by 0.34 Å and O by 0.32 Å. The largest moments, in μB, are 0.40 on Zr.", "nearest_atoms_Å": ["Cl -1.04 -0.45 -0.74", "N 1.05 0.42 0.72", "Zr 1.79 1.84 2.11", "Zr -0.38 -0.78 1.78", "Zr 2.18 -1.11 -0.42", "Zr 0.20 1.63 -0.95", "Zr -3.24 -1.40 -0.44", "O -1.85 -2.90 -1.16", "O -0.60 0.96 -2.98", "O 0.66 -2.35 0.56", "O -2.23 -1.86 1.38", "O -4.76 -2.37 0.65"]}, "Bader_charges_and_volumes_in_HSE06": "Cl -0.71 e and 18.6 Å³; N -1.74 e and 13.7 Å³", "elastic_dipole_eV": {"HSE06": [13.7, 18.0, 1.5, -2.6, -0.3, 5.8], "DD-r²SCAN": [14.0, 17.5, 2.4, -2.5, -0.2, 5.4], "r²SCAN": [13.3, 16.9, 1.7, -2.4, 0.0, 5.9]}, "relaxation_volume_Å3": {"HSE06": 6.8, "DD-r²SCAN": 6.5, "r²SCAN": 6.4}, "relaxation_volume_with_the_Fermi_level_at_the_conduction_band_Å3": {"HSE06": 7.4, "DD-r²SCAN": 6.2, "r²SCAN": 6.2}, "slopes_of_the_formation_energy": {"meV_per_%_of_biaxial_strain": {"(0 0 1)": {"HSE06": -304, "DD-r²SCAN": -292, "r²SCAN": -285}}, "meV_per_%_of_strain_under_uniaxial_stress": {"[1 0 0]": {"HSE06": -65, "DD-r²SCAN": -63, "r²SCAN": -60}}}}], "levels": [{"transition": "(0/-1)", "notes": ["These charges' lowest forms are different centres, on unlike sites, along unlike axes or with their parts exchanged. So this level and its shifts hold only if the defect can move from one to the other."], "above_the_valence_band_eV": {"HSE06": 4.98, "DD-r²SCAN": 5.41, "r²SCAN": 4.14}, "growth_of_its_distance_from_the_valence_band_meV_per_GPa": {"HSE06": 5, "DD-r²SCAN": 14, "r²SCAN": 11}, "growth_of_its_distance_from_the_conduction_band_meV_per_GPa": {"HSE06": -8, "DD-r²SCAN": -12, "r²SCAN": -10}}], "agreement_of_the_methods": "Each of the defect's volumes and slopes has 3 methods. Of the 9 that aren't close to zero, they agree on every sign, and their range is a median 15% of the largest size. They agree on the order of the charges' volumes.", "series_in_HSE06": {"hydrostatic_pressure": {"volume_change_%": [-1.5, 0.0, 1.5], "pressure_GPa": [2.91, 0.0, -3.05], "band_gap_eV": [5.294, 5.296, 5.311], "charge_0": {"change_in_formation_energy_meV": [102, 0, -130], "mean_distance_from_N_to_its_4_nearest_Zr_Å": [2.14, 2.15, 2.16], "mean_distance_from_Cl_to_its_3_nearest_Zr_Å": [2.493, 2.49, 2.484]}, "charge_-1": {"change_in_formation_energy_meV": [126, 0, -140], "mean_distance_from_Cl_to_its_3_nearest_Zr_Å": [2.498, 2.492, 2.483], "mean_distance_from_N_to_its_4_nearest_Zr_Å": [2.165, 2.178, 2.19]}, "(0/-1)_between_different_centres_above_the_valence_band_eV": [5.002, 4.978, 4.968]}, "biaxial_strain_on_(0 0 1)": {"strain_%": [-2.0, -1.0, 0.0, 1.0, 2.0], "stress_GPa": [-8.19, -4.09, 0.0, 3.97, 7.74], "volume_change_per_unit_strain": 1.05, "band_gap_eV": [5.553, 5.396, 5.296, 5.226, 5.17], "rise_of_the_valence_top_beyond_its_mean_slope_meV": [-42, -12, 0, -10, -36], "charge_0": {"change_in_formation_energy_meV": [596, 278, 0, -255, -495], "mean_distance_from_N_to_its_4_nearest_Zr_Å": [2.144, 2.147, 2.15, 2.153, 2.156], "mean_distance_from_Cl_to_its_3_nearest_Zr_Å": [2.462, 2.477, 2.49, 2.501, 2.513]}, "charge_-1": {"change_in_formation_energy_meV": [717, 330, 0, -288, -549], "mean_distance_from_Cl_to_its_3_nearest_Zr_Å": [2.466, 2.48, 2.492, 2.502, 2.512], "mean_distance_from_N_to_its_4_nearest_Zr_Å": [2.166, 2.171, 2.178, 2.184, 2.19]}, "(0/-1)_between_different_centres_above_the_valence_band_eV": [5.1, 5.029, 4.978, 4.945, 4.924]}, "uniaxial_stress_along_[1 0 0]": {"strain_%": [-1.0, 0.0, 1.0], "stress_GPa": [-2.3, 0.0, 2.43], "volume_change_per_unit_strain": 0.47, "band_gap_eV": [5.296, 5.296, 5.285], "charge_0": {"change_in_formation_energy_meV": [24, 0, -31], "mean_distance_from_N_to_its_4_nearest_Zr_Å": [2.149, 2.15, 2.151], "mean_distance_from_Cl_to_its_3_nearest_Zr_Å": [2.494, 2.49, 2.486]}, "charge_-1": {"change_in_formation_energy_meV": [62, 0, -69], "mean_distance_from_Cl_to_its_3_nearest_Zr_Å": [2.499, 2.492, 2.485], "mean_distance_from_N_to_its_4_nearest_Zr_Å": [2.175, 2.178, 2.18]}, "(0/-1)_between_different_centres_above_the_valence_band_eV": [5.016, 4.978, 4.94]}}, "run_times": ["HSE06 relaxation and search for lower states of the perfect supercell, in the DFT code (144 atoms): 37 s on one H200.", "HSE06 relaxation and search for lower states, in the DFT code, 2 runs (144 atoms): 38 to 54 s each on one H100.", "HSE06 relaxations and searches for lower states under strain of the perfect supercell, in the DFT code, 2 runs (144 atoms): 54 to 107 s each on one H100.", "HSE06 relaxations and searches for lower states under strain of the perfect supercell, in the DFT code (144 atoms): 51 s on one H200.", "HSE06 relaxations and searches for lower states under strain, in the DFT code, 2 runs (144 atoms): 221 to 265 s each on one H100.", "DD-r²SCAN relaxation and search for lower states of the perfect supercell, in the DFT code (144 atoms): 49 s on one H200.", "DD-r²SCAN relaxation and search for lower states, in the DFT code, 2 runs (144 atoms): 57 to 82 s each on one H100.", "r²SCAN relaxation and search for lower states of the perfect supercell, in the DFT code (144 atoms): 147 s on 8 vCPUs (AMD EPYC).", "r²SCAN relaxation and search for lower states, in the DFT code, 2 runs (144 atoms): 246 to 253 s each on 8 vCPUs (AMD EPYC, AMD EPYC 9755)."]}